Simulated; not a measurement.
{"material": "P4₂/nmc ZrO₂(100) on P-3m1 CaZn₂P₂(0001)", "family": "junctions of semiconductors and insulators", "design": {"substrate": "CaZn2P2", "film": "ZrO2 P4_2/nmc", "fit": 1}, "method": "One abrupt interface between two stoichiometric slabs in vacuum, at 0 K, with the film strained to the substrate. Indices are on the axes of each space group's standard setting. Each crystal was relaxed beforehand in r²SCAN+rVV10 in VASP. The learned potential PET-MAD ranked its faces and endings, and with D3 chose the arrangement, and but for magnetic metals and some other magnets set the film's thinning and inner displacements and each slab's far face, which DFT holds as they are. r²SCAN+rVV10 in our DFT code (PAW, 480 eV, dipole correction) relaxed up to 6 Å on each side of the interface, and the same atoms of each slab alone, for up to three pairs of endings. The values are those of the pair with the highest work of separation less the cost of its two cuts, which is the potential's less what the bare slabs gain in DFT. Band edges are those of the unstrained bulk crystals in HSE06, plus any spin–orbit shift from r²SCAN in VASP, lined up by the atoms' potentials in each slab's middle, and followed to the interface along any field there.", "check_against_measurements": {"summary": "The valence offsets were compared with published measurements on 103 pairs, whatever face was measured, and the conduction offsets on 40, many of them derived from measured gaps. They were 0.91 and 0.93 eV off (root mean square). Half of the valence offsets were within 0.38 eV, but 19 missed by over 1 eV, and the worst by 3.9 eV. Sorted afterwards, those with a face that is said to be made neutral by a partly filled plane, or with a warning of a field, did no better than predicting no change, and those with a gap of over 6 eV were about 1.2 eV off. The work and the dipole are unchecked. About a fifth of the library was added after this comparison: most of its magnets, ordered alloys and semimetals, every crystal of over 24 atoms, and those with Pr, Nd or a noble gas.", "properties": {"valence offset": {"bar": "missed, with a mean error in a change of 0.92 eV, against a bar of 0.35 and 1.76 for predicting no change", "least_change_taken_as_resolved": "0.95 eV"}, "conduction offset": {"bar": "missed, with a mean error in a change of 0.70 eV, against a bar of 0.35 and 1.42 for predicting no change", "least_change_taken_as_resolved": "0.95 eV"}}}, "warnings": ["Nothing tests how far the two crystals would react in time, or whether this interface could be grown. Other faces, endings or oxygen contents can give very different values."], "substrate": {"formula": "CaZn2P2", "space_group": "P-3m1", "lattice_lengths_A": [4.004, 4.004, 6.79], "face": "(0001)", "cells_in_the_ending": 1, "outer_planes_before_relaxing": "Zn, P at 0.7 Å, Ca at 2.5 Å", "on_the_relaxed_bare_face": "each element's outermost atom lies at a depth of 0.0 Å for Zn, 0.4 Å for P and 2.3 Å for Ca", "hse06_gap_eV": 1.5, "r2scan_rvv10_gap_without_spin_orbit_coupling_eV": 1.08, "spin_orbit_coupling_included": true, "bare_ionisation_energy_eV": 4.83, "bare_electron_affinity_eV": 3.33}, "film": {"formula": "ZrO2", "space_group": "P4_2/nmc", "lattice_lengths_A": [3.596, 3.596, 5.201], "face": "(100)", "cells_in_the_ending": 1, "outer_planes_before_relaxing": "ZrO₂, ZrO₂ at 1.8 Å", "on_the_relaxed_bare_face": "each element's outermost atom lies at a depth of 0.0 Å for O and 0.3 Å for Zr", "note": "The lattice lengths are the unstrained crystal's, and the bare levels the strained film's.", "hse06_gap_eV": 5.69, "r2scan_rvv10_gap_without_spin_orbit_coupling_eV": 4.58, "spin_orbit_coupling_included": true, "bare_ionisation_energy_eV": 7.02, "bare_electron_affinity_eV": 1.33}, "fit": "4 cells of ZrO₂(100) on 5 of CaZn₂P₂(0001), with [010] along [1-100], in 69.4 Å² and 232 atoms; the film is strained by −3.6% and −3.8% in the plane and +2.9% along its normal", "values": {"valence_offset_eV": -3.45, "conduction_offset_eV": 0.75, "work_of_separation_J_per_m2": 1.23, "shortest_distance_across_A": 2.04, "interface_dipole_eV": -1.26, "alignment": "straddling (type I), with the lower conduction edge in CaZn₂P₂ and the higher valence edge in CaZn₂P₂"}, "standard_errors": {}, "definitions": {"valence_offset_eV": "The film's valence edge less the substrate's.", "conduction_offset_eV": "The film's conduction edge less the substrate's.", "work_of_separation_J_per_m2": "The energy to part the interface into two relaxed slabs, with the film still strained.", "shortest_distance_across_A": "The shortest distance between an atom of the substrate and one of the film.", "interface_dipole_eV": "How far joining raises the film's levels against the substrate's, from where a common vacuum level puts them."}, "search": ["the learned potential PET-MAD, with D3's dispersion, relaxed 32 placings, and has a work of separation of 1.35 J/m² for this one", "CaZn₂P₂ ends, before relaxing and in one cell of its face, in Zn, P at 0.7 Å, Ca at 2.5 Å", "ZrO₂ ends, before relaxing and in one cell of its face, in ZrO₂, ZrO₂ at 1.8 Å"], "other_endings": [], "bonding": "shortest distance across 2.04 Å (O–Zn, the film's atom first); contacts within 1.17 times their covalent radii and 0.7 Å of both atoms' shortest: O–Zn 5.8 per nm² at 2.04–2.07 Å, Zr–P 4.3 per nm² at 2.88–2.98 Å, Zr–Zn 2.9 per nm² at 3.09–3.37 Å", "structure": {"cell_A": [[0.0, 6.935, 0.0], [-10.009, -3.467, 0.0], [0.0, 0.0, 60.48]], "symbols": "Zn P Ca P Zn Zn P Ca P Zn Zn P Ca P Zn Zn P Ca P Zn Zn P Ca P Zn Zn P Ca P Zn Zn P Ca P Zn Zn P Ca P Zn Zn P Ca P Zn Zn P Ca P Zn Zn P Ca P Zn Zn P Ca P Zn Zn P Ca P Zn Zn P Ca P Zn Zn P Ca P Zn Zn P Ca P Zn Zn P Ca P Zn Zn P Ca P Zn Zn P Ca P Zn Zn P Ca P Zn Zr O O Zr O O Zr O O Zr O O Zr O O Zr O O Zr O O Zr O O Zr O O Zr O O Zr O O Zr O O Zr O O Zr O O Zr O O Zr O O Zr O O Zr O O Zr O O Zr O O Zr O O Zr O O Zr O O Zr O O Zr O O Zr O O Zr O O Zr O O Zr O O Zr O O Zr O O Zr O O Zr O O Zr O O Zr O O Zr O O Zr O O Zr O O Zr O O Zr O O Zr O O Zr O O Zr O O Zr O O", "substrate_atoms": 100, "positions_from_the_learned_potential_A": [[-6.01, 1.16, 7.35], [-8.01, 2.31, 7.7], [-8.01, -0.0, 9.62], [-6.01, 1.16, 11.39], [-8.01, 2.31, 12.08], [-6.01, 1.16, 13.89], [-8.01, 2.31, 14.6], [-8.01, -0.0, 16.38], [-6.01, 1.16, 18.17], [-8.01, 2.31, 18.87], [-6.01, 1.16, 20.68], [-8.01, 2.31, 21.39], [-8.01, -0.0, 23.17], [-6.01, 1.16, 24.96], [-8.01, 2.31, 25.66], [-6.01, 1.16, 27.47], [-8.01, 2.32, 28.16], [-8.01, -0.05, 29.91], [-6.05, 1.11, 31.63], [-7.99, 2.33, 31.97], [-2.0, 1.16, 7.35], [-4.01, 2.31, 7.7], [-4.0, -0.0, 9.62], [-2.0, 1.16, 11.39], [-4.0, 2.31, 12.08], [-2.0, 1.16, 13.89], [-4.0, 2.31, 14.6], [-4.0, -0.0, 16.38], [-2.0, 1.16, 18.17], [-4.0, 2.31, 18.87], [-2.0, 1.16, 20.68], [-4.0, 2.31, 21.39], [-4.0, -0.0, 23.17], [-2.0, 1.16, 24.96], [-4.0, 2.31, 25.66], [-2.0, 1.16, 27.47], [-4.0, 2.31, 28.16], [-4.0, -0.0, 29.99], [-2.08, 1.19, 31.85], [-4.22, 2.38, 32.32], [-4.01, 4.62, 7.35], [-6.01, -1.16, 7.7], [-6.01, 3.47, 9.62], [-4.0, 4.62, 11.39], [-6.01, -1.16, 12.08], [-4.0, 4.62, 13.89], [-6.01, -1.16, 14.6], [-6.01, 3.47, 16.38], [-4.0, 4.62, 18.17], [-6.01, -1.16, 18.87], [-4.0, 4.62, 20.68], [-6.01, -1.16, 21.39], [-6.01, 3.47, 23.17], [-4.0, 4.62, 24.96], [-6.01, -1.16, 25.66], [-4.0, 4.62, 27.47], [-6.0, -1.16, 28.15], [-5.96, 3.51, 29.95], [-3.93, 4.67, 31.84], [-5.96, -1.1, 32.56], [-8.01, -2.31, 7.35], [-0.0, 2.31, 7.7], [-0.0, -0.0, 9.62], [-8.01, -2.31, 11.39], [0.0, 2.31, 12.08], [-8.01, -2.31, 13.89], [0.0, 2.31, 14.6], [0.0, 0.0, 16.38], [-8.01, -2.31, 18.17], [0.0, 2.31, 18.87], [-8.01, -2.31, 20.68], [0.0, 2.31, 21.39], [0.0, 0.0, 23.17], [-8.01, -2.31, 24.96], [0.0, 2.31, 25.66], [-8.01, -2.31, 27.47], [-0.01, 2.31, 28.15], [-0.05, 0.04, 29.96], [-8.0, -2.33, 31.78], [-0.06, 2.35, 32.49], [-0.0, 4.62, 7.35], [-2.0, 5.78, 7.7], [-2.0, 3.47, 9.62], [-0.0, 4.62, 11.39], [-2.0, 5.78, 12.08], [0.0, 4.62, 13.89], [-2.0, 5.78, 14.6], [-2.0, 3.47, 16.38], [0.0, 4.62, 18.17], [-2.0, 5.78, 18.87], [0.0, 4.62, 20.68], [-2.0, 5.78, 21.39], [-2.0, 3.47, 23.17], [0.0, 4.62, 24.96], [-2.0, 5.78, 25.66], [0.0, 4.62, 27.47], [-2.01, 5.78, 28.16], [-2.01, 3.47, 30.0], [-9.96, 1.12, 31.64], [-1.77, 5.84, 32.38], [-8.35, 0.86, 52.79], [-9.5, -0.88, 53.13], [-7.06, -0.87, 53.05], [-0.81, 2.59, 51.41], [-9.64, 0.86, 51.2], [-7.15, 0.86, 51.16], [-8.01, 0.86, 49.2], [-9.05, -0.88, 49.23], [-6.51, -0.87, 49.34], [-0.49, 2.59, 47.45], [-9.41, 0.86, 47.45], [-6.95, 0.86, 47.45], [-7.97, 0.85, 45.6], [-9.06, -0.88, 45.6], [-6.52, -0.88, 45.6], [-0.49, 2.59, 43.75], [-9.41, 0.86, 43.75], [-6.95, 0.86, 43.75], [-7.97, 0.85, 41.9], [-9.06, -0.88, 41.9], [-6.52, -0.88, 41.9], [-0.49, 2.59, 40.05], [-9.41, 0.86, 40.05], [-6.95, 0.86, 40.05], [-7.98, 0.84, 38.27], [-9.09, -0.88, 38.26], [-6.55, -0.87, 38.24], [-0.61, 2.59, 36.29], [-9.39, 0.78, 36.32], [-6.94, 0.77, 36.37], [-8.11, 0.84, 34.68], [-9.31, -0.89, 34.35], [-6.76, -0.89, 34.42], [-3.35, 0.86, 52.79], [-4.5, -0.88, 53.13], [-2.06, 6.06, 53.05], [-5.82, -0.88, 51.41], [-4.63, 0.86, 51.2], [-2.15, 0.86, 51.16], [-3.01, 0.86, 49.2], [-4.04, -0.88, 49.23], [-1.51, 6.06, 49.34], [-5.5, -0.88, 47.45], [-4.4, 0.86, 47.45], [-1.94, 0.86, 47.45], [-2.96, 0.85, 45.6], [-4.06, -0.88, 45.6], [-1.52, 6.05, 45.6], [-5.5, -0.88, 43.75], [-4.4, 0.86, 43.75], [-1.94, 0.86, 43.75], [-2.96, 0.85, 41.9], [-4.06, -0.88, 41.9], [-1.52, 6.05, 41.9], [-5.5, -0.88, 40.05], [-4.4, 0.86, 40.05], [-1.94, 0.86, 40.05], [-2.99, 0.86, 38.26], [-4.1, -0.89, 38.11], [-1.54, 6.08, 38.26], [-5.52, -0.87, 36.3], [-4.38, 0.95, 36.38], [-1.91, 0.74, 36.37], [-3.03, 0.84, 34.68], [-4.26, -0.82, 34.63], [-1.79, 5.97, 34.39], [-8.35, -2.61, 52.79], [-9.5, 2.59, 53.13], [-7.06, 2.59, 53.05], [-0.81, 6.06, 51.41], [-9.64, -2.61, 51.2], [-7.15, 4.32, 51.16], [-8.01, -2.61, 49.2], [-9.05, 2.59, 49.23], [-6.51, 2.59, 49.34], [-0.49, 6.06, 47.45], [-9.41, -2.61, 47.45], [-6.95, 4.33, 47.45], [-7.97, -2.62, 45.6], [-9.06, 2.59, 45.6], [-6.52, 2.58, 45.6], [-0.49, 6.06, 43.75], [-9.41, -2.61, 43.75], [-6.95, 4.33, 43.75], [-7.97, -2.62, 41.9], [-9.06, 2.59, 41.9], [-6.52, 2.58, 41.9], [-0.49, 6.06, 40.05], [-9.41, -2.61, 40.05], [-6.95, 4.33, 40.05], [-7.99, -2.6, 38.25], [-9.09, 2.58, 38.11], [-6.55, 2.58, 38.17], [-0.52, 6.04, 36.29], [-9.4, -2.54, 36.33], [-6.93, 4.4, 36.38], [-8.09, -2.62, 34.66], [-9.26, 2.59, 34.57], [-6.82, 2.58, 34.56], [-3.35, 4.33, 52.79], [-4.5, 2.59, 53.13], [-2.06, 2.59, 53.05], [-5.82, 2.59, 51.41], [-4.63, 4.32, 51.2], [-2.15, 4.32, 51.16], [-3.01, 4.32, 49.2], [-4.04, 2.59, 49.23], [-1.51, 2.59, 49.34], [-5.5, 2.59, 47.45], [-4.4, 4.33, 47.45], [-1.94, 4.33, 47.45], [-2.96, 4.32, 45.6], [-4.06, 2.59, 45.6], [-1.52, 2.58, 45.6], [-5.5, 2.59, 43.75], [-4.4, 4.33, 43.75], [-1.94, 4.33, 43.75], [-2.96, 4.32, 41.9], [-4.06, 2.59, 41.9], [-1.52, 2.58, 41.9], [-5.5, 2.59, 40.05], [-4.4, 4.33, 40.05], [-1.94, 4.33, 40.05], [-2.98, 4.32, 38.27], [-4.06, 2.6, 38.31], [-1.55, 2.57, 38.17], [-5.64, 2.57, 36.22], [-4.41, 4.22, 36.3], [-1.93, 4.44, 36.42], [-3.13, 4.31, 34.68], [-4.26, 2.51, 34.32], [-1.82, 2.65, 34.67]], "relaxed_positions_A": [[-6.01, 1.16, 7.35], [-8.01, 2.31, 7.7], [-8.01, -0.0, 9.62], [-6.01, 1.16, 11.39], [-8.01, 2.31, 12.08], [-6.01, 1.16, 13.89], [-8.01, 2.31, 14.6], [-8.01, 0.0, 16.38], [-6.01, 1.16, 18.17], [-8.01, 2.31, 18.87], [-6.01, 1.16, 20.68], [-8.01, 2.31, 21.39], [-8.01, 0.0, 23.17], [-6.01, 1.16, 24.96], [-8.01, 2.31, 25.66], [-6.01, 1.16, 27.47], [-8.01, 2.32, 28.17], [-8.0, -0.05, 29.91], [-6.05, 1.11, 31.66], [-7.98, 2.32, 31.97], [-2.0, 1.16, 7.35], [-4.01, 2.31, 7.7], [-4.0, -0.0, 9.62], [-2.0, 1.16, 11.39], [-4.0, 2.31, 12.08], [-2.0, 1.16, 13.89], [-4.0, 2.31, 14.6], [-4.0, 0.0, 16.38], [-2.0, 1.16, 18.17], [-4.0, 2.31, 18.87], [-2.0, 1.16, 20.68], [-4.0, 2.31, 21.39], [-4.0, 0.0, 23.17], [-2.0, 1.16, 24.96], [-4.0, 2.31, 25.66], [-2.0, 1.16, 27.47], [-4.0, 2.31, 28.18], [-4.0, -0.0, 29.98], [-2.09, 1.2, 31.89], [-4.22, 2.39, 32.32], [-4.01, 4.62, 7.35], [-6.01, -1.16, 7.7], [-6.01, 3.47, 9.62], [-4.0, 4.62, 11.39], [-6.01, -1.16, 12.08], [-4.0, 4.62, 13.89], [-6.01, -1.16, 14.6], [-6.01, 3.47, 16.38], [-4.0, 4.62, 18.17], [-6.01, -1.16, 18.87], [-4.0, 4.62, 20.68], [-6.01, -1.16, 21.39], [-6.01, 3.47, 23.17], [-4.0, 4.62, 24.96], [-6.01, -1.16, 25.66], [-4.0, 4.62, 27.47], [-6.0, -1.16, 28.16], [-5.96, 3.5, 29.94], [-3.93, 4.68, 31.88], [-5.96, -1.1, 32.56], [-8.01, -2.31, 7.35], [-0.0, 2.31, 7.7], [-0.0, -0.0, 9.62], [-8.01, -2.31, 11.39], [0.0, 2.31, 12.08], [-8.01, -2.31, 13.89], [0.0, 2.31, 14.6], [0.0, 0.0, 16.38], [-8.01, -2.31, 18.17], [0.0, 2.31, 18.87], [-8.01, -2.31, 20.68], [0.0, 2.31, 21.39], [0.0, 0.0, 23.17], [-8.01, -2.31, 24.96], [0.0, 2.31, 25.66], [-8.01, -2.31, 27.47], [-0.01, 2.31, 28.17], [-0.04, 0.02, 29.95], [-8.01, -2.32, 31.81], [-0.07, 2.35, 32.49], [-0.0, 4.62, 7.35], [-2.0, 5.78, 7.7], [-2.0, 3.47, 9.62], [-0.0, 4.62, 11.39], [-2.0, 5.78, 12.08], [0.0, 4.62, 13.89], [-2.0, 5.78, 14.6], [-2.0, 3.47, 16.38], [0.0, 4.62, 18.17], [-2.0, 5.78, 18.87], [0.0, 4.62, 20.68], [-2.0, 5.78, 21.39], [-2.0, 3.47, 23.17], [0.0, 4.62, 24.96], [-2.0, 5.78, 25.66], [0.0, 4.62, 27.47], [-2.01, 5.78, 28.18], [-2.0, 3.47, 29.99], [-9.94, 1.13, 31.7], [-1.77, 5.85, 32.39], [-8.36, 0.87, 52.83], [-9.51, -0.87, 53.17], [-7.07, -0.86, 53.09], [-0.82, 2.6, 51.45], [-9.64, 0.87, 51.23], [-7.16, 0.87, 51.19], [-8.02, 0.87, 49.24], [-9.05, -0.87, 49.27], [-6.52, -0.86, 49.37], [-0.5, 2.6, 47.49], [-9.41, 0.87, 47.49], [-6.95, 0.87, 47.49], [-7.97, 0.86, 45.64], [-9.07, -0.87, 45.64], [-6.52, -0.87, 45.64], [-0.5, 2.6, 43.79], [-9.41, 0.87, 43.79], [-6.95, 0.87, 43.79], [-7.97, 0.86, 41.94], [-9.07, -0.87, 41.94], [-6.52, -0.87, 41.94], [-0.5, 2.6, 40.09], [-9.41, 0.87, 40.09], [-6.95, 0.87, 40.09], [-7.98, 0.85, 38.29], [-9.08, -0.86, 38.29], [-6.54, -0.86, 38.26], [-0.62, 2.61, 36.29], [-9.4, 0.8, 36.35], [-6.95, 0.8, 36.38], [-8.13, 0.85, 34.68], [-9.33, -0.88, 34.4], [-6.77, -0.87, 34.46], [-3.35, 0.87, 52.83], [-4.5, -0.87, 53.17], [-2.06, 6.07, 53.09], [-5.82, -0.87, 51.45], [-4.64, 0.87, 51.23], [-2.15, 0.87, 51.19], [-3.01, 0.87, 49.24], [-4.05, -0.87, 49.27], [-1.51, 6.07, 49.37], [-5.5, -0.87, 47.49], [-4.41, 0.87, 47.49], [-1.95, 0.87, 47.49], [-2.97, 0.86, 45.64], [-4.06, -0.87, 45.64], [-1.52, 6.06, 45.64], [-5.5, -0.87, 43.79], [-4.41, 0.87, 43.79], [-1.95, 0.87, 43.79], [-2.97, 0.86, 41.94], [-4.06, -0.87, 41.94], [-1.52, 6.06, 41.94], [-5.5, -0.87, 40.09], [-4.41, 0.87, 40.09], [-1.95, 0.87, 40.09], [-3.0, 0.87, 38.28], [-4.1, -0.88, 38.16], [-1.53, 6.09, 38.28], [-5.54, -0.85, 36.31], [-4.4, 0.96, 36.42], [-1.92, 0.77, 36.39], [-3.05, 0.86, 34.69], [-4.27, -0.81, 34.66], [-1.79, 5.99, 34.42], [-8.36, -2.6, 52.83], [-9.51, 2.6, 53.17], [-7.07, 2.6, 53.09], [-0.82, 6.07, 51.45], [-9.64, -2.6, 51.23], [-7.16, 4.33, 51.19], [-8.02, -2.6, 49.24], [-9.05, 2.6, 49.27], [-6.52, 2.6, 49.37], [-0.5, 6.07, 47.49], [-9.41, -2.6, 47.49], [-6.95, 4.34, 47.49], [-7.97, -2.61, 45.64], [-9.07, 2.59, 45.64], [-6.52, 2.59, 45.64], [-0.5, 6.07, 43.79], [-9.41, -2.6, 43.79], [-6.95, 4.34, 43.79], [-7.97, -2.61, 41.94], [-9.07, 2.59, 41.94], [-6.52, 2.59, 41.94], [-0.5, 6.07, 40.09], [-9.41, -2.6, 40.09], [-6.95, 4.34, 40.09], [-7.99, -2.59, 38.26], [-9.08, 2.59, 38.17], [-6.53, 2.59, 38.2], [-0.55, 6.05, 36.28], [-9.41, -2.54, 36.37], [-6.94, 4.39, 36.39], [-8.11, -2.6, 34.67], [-9.28, 2.6, 34.59], [-6.84, 2.59, 34.56], [-3.35, 4.33, 52.83], [-4.5, 2.6, 53.17], [-2.06, 2.6, 53.09], [-5.82, 2.6, 51.45], [-4.64, 4.33, 51.23], [-2.15, 4.33, 51.19], [-3.01, 4.33, 49.24], [-4.05, 2.6, 49.27], [-1.51, 2.6, 49.37], [-5.5, 2.6, 47.49], [-4.41, 4.34, 47.49], [-1.95, 4.34, 47.49], [-2.97, 4.33, 45.64], [-4.06, 2.59, 45.64], [-1.52, 2.59, 45.64], [-5.5, 2.6, 43.79], [-4.41, 4.34, 43.79], [-1.95, 4.34, 43.79], [-2.97, 4.33, 41.94], [-4.06, 2.59, 41.94], [-1.52, 2.59, 41.94], [-5.5, 2.6, 40.09], [-4.41, 4.34, 40.09], [-1.95, 4.34, 40.09], [-2.98, 4.33, 38.29], [-4.05, 2.61, 38.35], [-1.54, 2.58, 38.2], [-5.65, 2.58, 36.21], [-4.42, 4.24, 36.34], [-1.94, 4.43, 36.44], [-3.14, 4.33, 34.7], [-4.29, 2.53, 34.36], [-1.83, 2.66, 34.68]], "largest_force_eV_per_A": 0.074}, "notes_on_the_results": {"warnings": ["In the slab of ZrO₂, the elements' potentials have shifted from the bulk's by amounts that differ by 0.29 eV, and their mean places its edges."]}, "run_times": ["structure search with the learned potential PET-MAD and D3 (232 atoms): 438 s on 16 vCPUs (Intel Xeon).", "r²SCAN+rVV10 potentials and edges of a bulk crystal in our DFT code, 2 runs (5 to 6 atoms): 4 to 6 s each on 16 vCPUs (AMD EPYC).", "HSE06 band edges of a bulk crystal in our DFT code, 2 runs (5 to 6 atoms): 6 to 8 s each on 16 vCPUs (AMD EPYC).", "r²SCAN+rVV10 relaxation of a slab in our DFT code, 3 runs (100 to 232 atoms): 100 to 1,248 s each on 16 vCPUs (AMD EPYC).", "r²SCAN+rVV10 single point of a slab in our DFT code, 3 runs (100 to 232 atoms): 55 to 403 s each on 16 vCPUs (AMD EPYC)."]}